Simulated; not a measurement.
{"step": "SiFCH3* → CH3* + SiF*", "face": "PtSi(011)", "method": "r²SCAN+rVV10 single points in two plane-wave PAW programs, our DFT code and VASP 6.6.1 (at 600 eV, mostly on its GW or hard potentials, with real-space projectors and from a rough start in RPBE), on a saddle and the minima on its two sides, as rev-vdW-DF2 made them from a learned potential's path. They share the slab of 96 atoms, the k-mesh and the smearing. Both values are without spin, so that they can be compared. rev-vdW-DF2 found no moment at the saddle, though r²SCAN may have a lower, magnetic state. The minima needn't be the lowest states of the reactants and products, and a star marks what is adsorbed. This tests the programs, and says nothing of the functional's own error.", "bonded": {"before": "Si to 1 Pt and 1 Si", "top": "C to 1 Si; Si to 1 Pt and 2 Si", "after": "C to 1 Si; Si to 2 Pt and 1 Si"}, "top_above_the_minimum_before_it_eV": {"our DFT code": 1.111, "VASP": 1.125, "difference": "0.014 eV, 1.3% of their mean size"}, "top_above_the_minimum_after_it_eV": {"our DFT code": 1.653, "VASP": 1.661, "difference": "0.008 eV, 0.5% of their mean size"}, "run_times": ["r²SCAN+rVV10 single point on a slab in our DFT code, with a search for lower electronic states, 3 runs (102 atoms): 170 to 262 s each on 16 vCPUs (AMD EPYC, Intel Xeon)."]}